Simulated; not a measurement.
{"property": "segregation of a dopant, solute or vacancy to a planar fault", "host": "Cu", "host_structure": "fcc", "fault": "coherent twin boundary on (1 1 1)", "guest": "interstitial N", "series": ["Interstitials at the coherent twin boundary on (1 1 1) in fcc Cu"], "definition": "A segregation energy is that of the cell with the guest at a site, less that with it at the reference, 5.2 Å from the fault's middle. A negative one means that the fault binds the guest.", "method": "r²SCAN, with plane waves and PAW, in a fixed periodic cell of 192 sites, in which the faults lie 17 Å apart and the guest 8.8 Å from its images. The learned potential PET-MAD, which knows no charge, relaxed 12 starts, in the empty spheres near the fault and far from it. r²SCAN relaxed every atom from 3 starts, among them the potential's lowest forms, keeping each start's symmetry. The plane waves faded out smoothly about a cutoff of 510 eV, with Gaussian smearing of 0.2 eV, and energies are taken to zero width. It was relaxed on 4×4×1 k-points, and its energy is on 7×7×2. The DFT code's search for lower electronic states ran on each final structure, on the coarser mesh, and included magnetic ones. PBEsol and RPBE repeated the main sites as single points on r²SCAN's structures, at 480 and 480 eV. The structures were scaled by 0.997 for PBEsol and 1.027 for RPBE, which brings the pure host to that functional's own volume. There is no spin–orbit coupling, and no vibration or temperature. Neighbours are listed out to 3.08 Å, or to 1.22 times the nearest one's distance if that is more.", "known_errors": "These segregation energies haven't been checked against measurements. Wider or longer cells, or denser k-meshes, moved the energies of ten substitutional solutes in nonmagnetic elemental metals by 0.005 eV (5%) on average, and at most by 0.02. Larger cells weren't tried in compounds. A search with three times the starts and no symmetry changed one of 13 cases drawn at random, none of them an interstitial, by over 0.01 eV. That was Ni in TiN, by 0.06, which can leave its site in several directions. A metal's expansion is an estimate, corrected by the finer mesh's stress and a guessed stiffness, and can differ by 0.05 Å from its relaxed structure's.", "segregation_energy_on_the_lowest_site_found_in_the_fault's_own_layers_eV": {"r2SCAN": -0.125, "PBEsol": -0.12, "RPBE": -0.102}, "agreement": "The methods agree on the sign. They span 0.023, or 20% of their mean size.", "sites": [{"height_ang": -1.01, "segregation_energy_eV": {"r2SCAN": -0.125, "PBEsol": -0.12, "RPBE": -0.102}, "r2SCAN": {"neighbours_ang": "3 Cu at 1.912, 3 Cu at 1.919", "bader_charge_e": -1.25, "segregation_on_the_coarser_mesh_eV": -0.115}}, {"height_ang": -3.1, "segregation_energy_eV": {"r2SCAN": -0.015}, "r2SCAN": {"neighbours_ang": "6 Cu at 1.913", "bader_charge_e": -1.26, "segregation_on_the_coarser_mesh_eV": 0.0}}, {"height_ang": -5.16, "role": "the reference", "stands_at_eV": 0.0, "r2SCAN": {"neighbours_ang": "6 Cu at 1.913", "bader_charge_e": -1.26}}], "relaxation_volume_at_the_reference_from_the_cell's_pressure_r2SCAN_ang3": 9.9, "clean_fault_r2SCAN": {"energy_mJ_per_m2": 24.3, "expansion_along_the_normal_ang": 0.01, "volume_for_each_site_ang3": 11.43}, "perfect_crystal_r2SCAN": {"space_group": "Fm-3m (225)", "unstrained_cell_to_which_the_indices_refer": {"a_ang": 3.576, "b_ang": 3.576, "c_ang": 3.576, "alpha": 90.0, "beta": 90.0, "gamma": 90.0}, "bulk_modulus_at_fixed_shape_and_sites_GPa": 162}, "structures_r2SCAN": {"about": "The atoms are those nearest the guest, in Å from it, with z along the fault's normal.", "cell_ang": [[7.585, -4.379, 0.0], [0.0, 8.759, 0.0], [0.0, 0.0, 33.043]], "at_a_height_of_-1.01_ang": ["N 0.000 0.000 0.000", "Cu 1.351 0.780 1.106", "Cu 0.000 -1.560 1.106", "Cu -1.351 0.780 1.106", "Cu -1.338 -0.772 -1.138", "Cu 0.000 1.545 -1.138", "Cu 1.338 -0.772 -1.138", "Cu -2.550 -1.472 1.027", "Cu 2.550 -1.472 1.027", "Cu 0.000 2.944 1.027", "Cu 2.553 1.474 -1.078", "Cu 0.000 -2.948 -1.078", "Cu -2.553 1.474 -1.078", "Cu 0.000 0.000 -3.186", "Cu -1.270 -0.733 3.136", "Cu 0.000 1.466 3.136", "Cu 1.270 -0.733 3.136", "Cu 1.270 -3.668 1.019", "Cu -2.542 2.934 1.019", "Cu -1.272 3.660 -1.074", "Cu 2.534 -2.932 -1.074", "Cu 1.275 2.198 -3.161", "Cu 2.541 0.005 -3.161", "Cu -1.266 -2.203 -3.161", "Cu 1.266 -2.203 -3.161", "Cu -2.541 0.005 -3.161", "Cu -1.275 2.198 -3.161", "Cu 2.549 1.472 3.114", "Cu 0.000 -2.944 3.114", "Cu -2.549 1.472 3.114"], "at_the_reference": ["N 0.000 0.000 0.000", "Cu 1.345 0.776 -1.117", "Cu -1.345 -0.776 1.118", "Cu 0.000 -1.553 -1.117", "Cu 1.345 -0.776 1.118", "Cu -1.345 0.776 -1.117", "Cu 0.000 1.553 1.118", "Cu 2.552 1.474 1.052", "Cu -2.552 -1.474 -1.050", "Cu 0.000 -2.947 1.052", "Cu 2.552 -1.474 -1.050", "Cu -2.552 1.474 1.052", "Cu 0.000 2.947 -1.050", "Cu 0.000 0.000 3.161", "Cu 0.000 0.000 -3.163", "Cu 1.272 -3.663 -1.044", "Cu -2.536 2.933 -1.044", "Cu 2.537 -2.933 1.047", "Cu -1.272 3.663 1.047", "Cu 1.266 2.205 -3.137", "Cu 2.542 -0.006 -3.137", "Cu -1.276 -2.198 -3.137", "Cu 1.276 -2.198 -3.137", "Cu -2.542 -0.006 -3.137", "Cu -1.266 2.205 -3.137", "Cu 1.276 2.199 3.137", "Cu 2.542 0.006 3.137", "Cu -1.266 -2.205 3.137", "Cu 1.266 -2.205 3.137", "Cu -2.542 0.006 3.137"]}, "run_times": ["r²SCAN relaxation of the perfect crystal, in the DFT code (1 atoms): 12 s on 8 vCPUs (AMD EPYC).", "r²SCAN relaxation of a fault, with single points of it and of the perfect crystal, in the DFT code, in which at least one calculation stopped for want of memory (16 atoms): 551 s on 16 vCPUs (AMD EPYC).", "a search of a guest's sites and forms on the learned potential PET-MAD (192 atoms): 146 s on 16 vCPUs (AMD EPYC).", "r²SCAN runs of the wide cell without a guest, in the DFT code, 2 runs (192 atoms): 48 to 359 s each on 16 vCPUs (AMD EPYC).", "r²SCAN relaxation and single point of a guest at one site, in the DFT code, 3 runs (193 atoms): 1,793 to 2,222 s each on 16 vCPUs (AMD EPYC).", "PBEsol search for the perfect crystal's volume, in the DFT code (1 atoms): 4 s on 8 vCPUs (AMD EPYC).", "PBEsol single points on r²SCAN's structures, in the DFT code, 2 runs (193 atoms): 948 to 1,039 s each on 16 vCPUs (AMD EPYC).", "RPBE search for the perfect crystal's volume, in the DFT code (1 atoms): 6 s on 8 vCPUs (AMD EPYC).", "RPBE single points on r²SCAN's structures, in the DFT code, 2 runs (193 atoms): 712 to 815 s each on 16 vCPUs (AMD EPYC)."]}